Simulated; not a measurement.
{"formula": "Zr2Ni2SnSb", "space_group": "I-42d", "property": "Bader charges", "method": {"name": "r²SCAN, with Bader's analysis of the density", "program": "our DFT code", "known_error": "In our tests on over 100 crystals, our DFT code's and VASP's mean charges of an element differed by 0.01 e in the median, and by about 0.3 e at most, in perchlorates, where our DFT code's match a calculation with all the electrons."}, "notes": ["A Bader charge is not an oxidation state: in a salt it's usually smaller, and in an alloy it also counts how the atoms share the space.", "Our own script averages the atoms' charges, and gives any maximum of the density on a bond between two like atoms of a non-metal or metalloid to those atoms.", "Electrons between the atoms, as in an electride, count as an atom's unless the density has a maximum there.", "The values leave out spin–orbit coupling."], "structure": {"cell": {"a": 6.109, "c": 12.228}, "sites": [["Zr", "8c", 0, 0, 0.248], ["Ni", "8d", 0.254, 0.25, 0.125], ["Sn", "4a", 0, 0, 0], ["Sb", "4b", 0, 0, 0.5]], "relaxed_in": "r²SCAN", "starting_structure": "a guess, made by putting other elements into another crystal's structure, and relaxing or resizing it with learned potentials"}, "values": {"mean_charges_e": {"Zr": 1.53, "Ni": -0.97, "Sn": -0.47, "Sb": -0.65}, "mean_basin_volumes_Å3": {"Zr": 15.1, "Ni": 16.3, "Sn": 24.9, "Sb": 26.4}}, "ground_state": {"method": "r²SCAN", "program": "our DFT code", "energy_above_hull_meV_per_atom": 0, "magnetic_order": "none"}, "run_times": {"this_property": ["Our DFT code, r²SCAN single point with Bader charges (12 atoms, 392 k-points): 67 s on 4 vCPUs (AMD EPYC)."]}}